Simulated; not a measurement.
{"reaction": "NbF5 + SiF2 → Nb(SiF3)F4", "what": "Insertion in the gas: SiF2 inserts into the Nb–F bond.", "about": "One reaction of two uncharged molecules in the gas. The first is a precursor for atomic layer or chemical vapour deposition, a fragment of one or the product of its earlier exchanges, and the other a co-reactant, etchant, by-product or radical that it may meet. Such reactions run where doses overlap, and are only analogues of those on a surface. The reaction was listed by rule, so the same pair may react faster in another way, and its molecules may never have been made. Each is taken as a monomer, though some, such as BH3 and many of Al's, dimerise. Formulas show which atoms are joined, and no multiple bonds.", "method": {"program": "PySCF 2.15.1, in Gaussian basis sets with density fitting. Elements beyond Kr have scalar-relativistic core potentials, and lighter ones no relativity.", "search": "The learned potential OrbMol-v2 searched each molecule's shapes, conformers and spins. It sought the path from random guesses with the bonds half made, and by drawing the free molecules together, and followed each saddle down on both sides. Isomers of one complex are taken to interconvert freely.", "structures": "The lowest few forms of each molecule and the lowest path's saddles were relaxed in ωB97X-D3(BJ), in def2-TZVP with def2-SVP on C and H. So were that path's intermediates, and the reactants' complex and the deepest one where the potential binds them by over 34 kJ/mol, in one whole spin. That functional also gave the harmonic vibrations (by finite differences), the dipoles, the Mayer bond orders and the Hirshfeld charges, whose free atoms are spherical, spin-restricted Hartree–Fock ones.", "energies": "Single points on those structures in def2-TZVPD, with no counterpoise correction. ωB97M-V is the main method, and each molecule has the spin that is lowest in it. Open shells are unrestricted, and so is a singlet saddle, pair's complex or molecule with a partly filled d shell, where ωB97X-D3(BJ) finds that lower. Those states were tested for stability only in that functional, from which the others start. The d⁰ molecules of Cr, Ru and Os were tested too, unless a doubt says otherwise, but are taken as open shells only where all four functionals prefer that by 8 kJ/mol or more, since exact exchange favours it. Other singlet molecules are restricted and untested. r²SCAN has no exact exchange, and usually puts barriers too low. Spin–orbit coupling is left out, but for the levels of free O, OH and halogen atoms, which are from separate first-order PBE0 runs in our DFT code.", "CCSD(T)": "On restricted Hartree–Fock orbitals with a frozen core, in def2-TZVPP, plus MP2's change on going to def2-QZVPP. It isn't extrapolated to a complete basis. Transition metals' outer s and p shells, and the d shells of Ga to Br and In to I, are correlated in these valence bases with no counterpoise correction, which overbinds their saddles and complexes (by up to 26 kJ/mol, or 39%, in a few tests in MP2).", "thermal_terms": "Ideal gases at 1 bar, of rigid rotors with unscaled harmonic vibrations, each in one conformer. The entropy of modes under about 100 cm⁻¹ is damped by Grimme's formula. All the methods share these terms.", "rates": "Transition-state theory from the free reactants over each saddle, with Eckart's tunnelling. That is in series with their meeting, as hard spheres 5 Å across, and with the products' parting, by detailed balance with such a meeting (or for a single product, with its falling apart at kT/h). They're forward rates, in the limit of high pressure, with any complex in a steady state. An error of 10 kJ/mol changes one eightfold at 300 °C. The shared entropies' error can be tenfold too, and isn't in the spread."}, "known_errors": ["Against measurements on small molecules, ωB97M-V missed three of our five marks. Its reaction enthalpies are off by 7 kJ/mol on average (8%) in 27 cases with no transition metal, which passed, and by 20 (24%) in 14 with one, which missed. Its 16 rates of abstraction are off threefold on average, which passed. Its 12 other rates are off twentyfold, and their changes between like cases by 106%, which missed. The worst are its only two of transition metals: Ti(NMe2)4 with NH3 is ten million times too slow, for no known reason, and Fe(CO)4 with H2, which changes spin, 20,000 times too fast. Its 20 activation energies are off by 7 kJ/mol (42%), which missed. In that order CCSD(T), which lacks that Ti case, is off by 6%, 16%, elevenfold, eightfold and 21%. Four more cases have no calculated rate. Nearly all the rates are of silanes and germanes, and none is of Mo, W, Ru, Rh or Ir, nor of an exchange between centres, a silylation, an addition to an oxo or a transfer of O.", "In 47 random cases with a rate, most of them small, a separate search from other random starts gave one over ten times higher in 1 (2%), by 300,000 times, and over ten times lower in 2.", "DFT refines only the potential's lowest saddle for a stage, unless that fails. "], "molecules": {"NbF5": {"spin": "singlet", "reacting_bonds": ["Nb–F 1.87 Å, order 0.93"], "charges_e": ["Nb +1.16"], "dipole_D": 0.01, "symmetry_number": 6}, "SiF2": {"spin": "singlet", "dipole_D": 1.09, "symmetry_number": 2}, "Nb(SiF3)F4": {"spin": "singlet", "reacting_bonds": ["Nb–Si 2.61 Å, order 0.93", "Si–F 1.59 Å, order 1.17"], "charges_e": ["Nb +0.99", "Si +0.43"], "dipole_D": 1.93, "symmetry_number": 2}}, "the_parted_bond_in_the_product": "Nb–F 3.47 Å, order 0.02", "reaction_enthalpy_at_298_K_kJ_mol": {"ωB97M-V": -99.8, "PW6B95-D3(BJ)": -111.2, "PBE0-D3(BJ)": -120.8, "r²SCAN-D4": -121.3, "CCSD(T)": -113.2, "range": "21.5 kJ/mol, 19% of their mean size", "signs": "agree"}, "of_which_zero_point_kJ_mol": 8.0, "reaction_entropy_at_298_K_J_mol_K": -158.4, "ωB97M-V_reaction_free_energy_at_1_bar_kJ_mol": {"100 °C": -40.1, "200 °C": -23.5, "300 °C": -7.0, "400 °C": 9.4}, "paths": [{"whole_spin": "singlet", "tries": 64, "path": "The lowest found. A lower one may exist.", "stages": [{"no_barrier": "On the potential the free reactants can fall together into the product with no barrier. ωB97X-D3(BJ) single points at 24 places on that approach, from +0 to -145 kJ/mol over those molecules in their lowest spins, show none over 4 kJ/mol, though one between two of them wouldn't show, and that functional and basis tend to bind more than ωB97M-V does."}], "lowest_complexes_found": [{"what": "the reactants' complex", "enthalpy_over_the_free_reactants_at_298_K_kJ_mol": {"ωB97M-V": -54.2, "PW6B95-D3(BJ)": -50.5, "PBE0-D3(BJ)": -43.5, "r²SCAN-D4": -53.2, "range": "10.7 kJ/mol, 21% of their mean size", "signs": "agree"}, "entropy_at_298_K_J_mol_K": -159.0, "parting": ["Nb–F 2.09 Å, order 0.38"], "forming": ["Nb–Si 3.17 Å, order 0.06", "Si–F 1.87 Å, order 0.54"], "other_bonds_between_the_two": ["Nb–F 2.09 Å, order 0.38"], "charge_on_the_first_reactants_atoms_e": 0.05}]}], "rates": {"no_saddle": "The methods enter only by the reaction's free energy, so their agreement says nothing of the rate's error.", "°C": [100, 200, 300, 400], "log10_rate_constant_cm3_per_molecule_and_s": {"hard spheres": [-9.5, -9.4, -9.4, -9.4]}, "ωB97M-V_log10_chance_per_collision": [0.0, 0.0, 0.0, 0.0], "ωB97M-V_limited_at_300_°C_by": "the reactants' meeting, so this is only a ceiling, and the need to line up can make the real rate far lower"}, "doubts": ["A single product has to lose its energy in collisions, so at a reactor's low pressure the rate can be far lower, or the product may fall apart in another way."], "run_times": ["search over shapes, conformers and spins, with the learned potential OrbMol-v2, 3 runs (3 to 9 atoms): 10 to 25 s each on 4 vCPUs (AMD EPYC).", "ωB97X-D3(BJ) relaxations and vibrations, and single points in four functionals, in PySCF (6 atoms): 133 s on 8 vCPUs (AMD EPYC).", "ωB97X-D3(BJ) relaxations and vibrations, and single points in four functionals, in PySCF (3 atoms): 40 s on 4 vCPUs (AMD EPYC).", "ωB97X-D3(BJ) relaxations and vibrations, and single points in four functionals, in PySCF (9 atoms): 405 s on 16 vCPUs (AMD EPYC).", "search for a reaction's path, with the learned potential OrbMol-v2 (9 atoms): 91 s on 16 vCPUs (Intel Xeon).", "ωB97X-D3(BJ) single points along a path, in PySCF (9 atoms): 348 s on 16 vCPUs (Intel Xeon).", "ωB97X-D3(BJ) relaxation of a complex, its vibrations, and single points in four functionals, in PySCF (9 atoms): 443 s on 16 vCPUs (AMD EPYC).", "CCSD(T) in a triple-zeta basis, and MP2 in that and a quadruple-zeta one, in PySCF (6 atoms): 463 s on 8 vCPUs (AMD EPYC).", "CCSD(T) in a triple-zeta basis, and MP2 in that and a quadruple-zeta one, in PySCF (3 atoms): 43 s on 4 vCPUs (AMD EPYC).", "CCSD(T) in a triple-zeta basis, and MP2 in that and a quadruple-zeta one, in PySCF (9 atoms): 1,743 s on 16 vCPUs (Intel Xeon)."]}